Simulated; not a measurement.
{"property": "segregation of a dopant, solute or vacancy to a planar fault", "host": "GaN", "host_structure": "wurtzite", "fault": "I2 stacking fault on (0 0 0 1)", "guest": "Cd on a site of Ga, at a charge of −1", "series": ["Guests on sites of Ga at the I2 stacking fault on (0 0 0 1) in wurtzite GaN"], "definition": "A segregation energy is that of the cell with the guest at a site, less that with it at the reference, 12.6 Å from the fault's middle. A negative one means that the fault binds the guest. The cell has a uniform background of opposite charge, and no free carriers. The record is for this charge alone, which needn't be the stable one. The fault is polar: in r²SCAN an electron's potential energy steps by −0.191 eV across it, as the height rises towards the cation face. So a negative guest lies 0.191 eV higher anywhere below the fault, until free carriers screen the step. Its energies are shifted to count from the crystal on the other side, with the repeated cell's own field taken out. Every method takes r²SCAN's step, so they agree more than they otherwise would.", "method": "r²SCAN, with plane waves and PAW, in a fixed periodic cell of 240 sites, in which the faults lie 26 Å apart and the guest 11.0 Å from its images. The learned potential PET-MAD, which knows no charge, relaxed 24 starts, with the guest or its neighbours pushed off each site. r²SCAN relaxed every atom, from each ideal site, shaken and without symmetry. The plane waves faded out smoothly about a cutoff of 510 eV, with Gaussian smearing of 0.01 eV, and energies are taken to zero width. The k-mesh was 2×2×1, shifted off Γ. The DFT code's search for lower electronic states ran on each final structure, and included magnetic ones. HSE06 and PBEsol repeated the main sites as single points on r²SCAN's structures, at 480 and 480 eV. The structures were scaled by 1.000 for PBEsol, which brings the pure host to that functional's own volume. There is no spin–orbit coupling, and no vibration or temperature. Neighbours are listed out to 2.37 Å, or to 1.22 times the nearest one's distance if that is more.", "known_errors": "No segregation energy has been checked against a measurement. Wider or longer cells moved ten guests' energies by 0.003 eV (3%) on average, and at most by 0.019. A search with about three times the starts, and harder shakes, changed one of 32 cases drawn at random by over 0.01 eV: an interstitial H, by 0.08. None of those guests had a lone pair.", "segregation_energy_on_the_site_nearest_the_fault's_middle_eV": {"r2SCAN": 0.085, "HSE06": 0.074, "PBEsol": 0.08}, "agreement": "The methods agree on the sign. They span 0.011, or 14% of their mean size.", "lowest_site_near_the_fault": {"height_ang": 2.92, "segregation_energy_eV": {"r2SCAN": 0.022, "HSE06": 0.011, "PBEsol": 0.019}}, "sites": [{"height_ang": 0.32, "segregation_energy_eV": {"r2SCAN": 0.085, "HSE06": 0.074, "PBEsol": 0.08}, "r2SCAN": {"without_the_guest": {"stacking": "cubic", "neighbours_ang": "3 N at 1.947, 1 N at 1.954", "bader_charge_e": 1.66}, "neighbours_ang": "3 N at 2.171, 1 N at 2.190", "move_off_the_site_ang": 0.01, "bader_charge_e": 0.99, "gap_on_a_mesh_that_misses_the_band_edges_eV": 2.61}}, {"height_ang": -2.28, "segregation_energy_eV": {"r2SCAN": 0.17, "HSE06": 0.171, "PBEsol": 0.167}, "r2SCAN": {"without_the_guest": {"stacking": "cubic", "neighbours_ang": "3 N at 1.946, 1 N at 1.954", "bader_charge_e": 1.66}, "neighbours_ang": "4 N at 2.179", "move_off_the_site_ang": 0.02, "bader_charge_e": 1.0, "gap_on_a_mesh_that_misses_the_band_edges_eV": 2.54}}, {"height_ang": 2.92, "segregation_energy_eV": {"r2SCAN": 0.022, "HSE06": 0.011, "PBEsol": 0.019}, "r2SCAN": {"without_the_guest": {"stacking": "hexagonal", "neighbours_ang": "3 N at 1.947, 1 N at 1.952", "bader_charge_e": 1.66}, "neighbours_ang": "3 N at 2.171, 1 N at 2.187", "move_off_the_site_ang": 0.0, "bader_charge_e": 0.99, "gap_on_a_mesh_that_misses_the_band_edges_eV": 2.68}}, {"height_ang": -4.87, "segregation_energy_eV": {"r2SCAN": 0.203}, "r2SCAN": {"without_the_guest": {"stacking": "hexagonal", "neighbours_ang": "3 N at 1.947, 1 N at 1.952", "bader_charge_e": 1.67}, "neighbours_ang": "4 N at 2.179", "move_off_the_site_ang": 0.01, "bader_charge_e": 1.0, "gap_on_a_mesh_that_misses_the_band_edges_eV": 2.51}}, {"height_ang": 10.69, "segregation_energy_eV": {"r2SCAN": 0.0}, "r2SCAN": {"without_the_guest": {"stacking": "hexagonal", "neighbours_ang": "3 N at 1.946, 1 N at 1.952", "bader_charge_e": 1.67}, "neighbours_ang": "3 N at 2.178, 1 N at 2.183", "move_off_the_site_ang": 0.02, "bader_charge_e": 1.01, "gap_on_a_mesh_that_misses_the_band_edges_eV": 2.59}}, {"height_ang": -12.64, "role": "the reference", "stands_at_eV": 0.191, "r2SCAN": {"without_the_guest": {"stacking": "hexagonal", "neighbours_ang": "3 N at 1.946, 1 N at 1.952", "bader_charge_e": 1.67}, "neighbours_ang": "3 N at 2.178, 1 N at 2.183", "move_off_the_site_ang": 0.02, "bader_charge_e": 1.01, "gap_on_a_mesh_that_misses_the_band_edges_eV": 2.55}}], "clean_fault_r2SCAN": {"energy_mJ_per_m2": 52.3, "expansion_along_the_normal_ang": 0.009, "volume_for_each_site_ang3": 11.38}, "perfect_crystal_r2SCAN": {"space_group": "P6_3mc (186)", "unstrained_cell_to_which_the_indices_refer": {"a_ang": 3.184, "b_ang": 3.184, "c_ang": 5.184, "alpha": 90.0, "beta": 90.0, "gamma": 120.0}, "bulk_modulus_at_fixed_shape_and_sites_GPa": 197, "unstrained_gap_eV": 2.37}, "structures_r2SCAN": {"about": "The atoms are those nearest the guest, in Å from it, with z along the fault's normal.", "cell_ang": [[9.551, -5.514, 0.0], [0.0, 11.029, 0.0], [-1.592, -0.919, 25.93]], "at_a_height_of_0.32_ang": ["Cd 0.000 0.000 0.000", "N -1.772 -1.023 -0.726", "N 0.000 2.046 -0.726", "N 1.772 -1.023 -0.726", "N 0.000 0.000 2.190", "Ga 1.599 0.923 2.617", "Ga 0.000 -1.847 2.617", "Ga -1.599 0.923 2.617", "Ga 1.592 2.785 -0.018", "Ga 3.208 -0.013 -0.018", "Ga -1.616 -2.772 -0.018", "Ga 1.615 -2.772 -0.018", "Ga -1.593 2.785 -0.018", "Ga -3.208 -0.013 -0.018", "Ga -1.616 -0.933 -2.617", "Ga 0.000 1.866 -2.617", "Ga 1.615 -0.933 -2.617"], "at_the_reference": ["Cd 0.000 0.000 0.000", "N -1.777 -1.026 -0.732", "N 1.777 -1.026 -0.732", "N 0.000 2.052 -0.732", "N 0.000 0.000 2.183", "Ga -1.600 -0.923 2.611", "Ga 1.600 -0.924 2.611", "Ga 0.000 1.847 2.611", "Ga 1.591 2.786 -0.022", "Ga 3.208 -0.015 -0.022", "Ga -1.617 -2.770 -0.022", "Ga 1.617 -2.771 -0.022", "Ga -3.208 -0.015 -0.022", "Ga -1.591 2.786 -0.022", "Ga -1.615 -0.932 -2.619", "Ga 1.615 -0.932 -2.619", "Ga 0.000 1.864 -2.619", "N 0.000 0.000 -3.242"]}, "run_times": ["r²SCAN relaxation of the perfect crystal, in the DFT code (4 atoms): 12 s on 8 vCPUs (AMD EPYC).", "r²SCAN relaxation of a fault, with single points of it and of the perfect crystal, in the DFT code, 2 runs (20 to 40 atoms): 42 to 134 s each on 16 vCPUs (AMD EPYC).", "a search of a guest's sites and forms on the learned potential PET-MAD (240 atoms): 164 s on 16 vCPUs (AMD EPYC).", "r²SCAN runs of the wide cell without a guest, in the DFT code, 2 runs (240 atoms): 49 to 125 s each on 16 vCPUs (AMD EPYC, Intel Xeon).", "r²SCAN relaxation and single point of a guest at one site, in the DFT code, 6 runs (240 atoms): 415 to 1,533 s each on 16 vCPUs (AMD EPYC, Intel Xeon).", "HSE06 single points on r²SCAN's structures, in the DFT code (240 atoms): 2,927 s on 32 vCPUs (Intel Xeon).", "PBEsol search for the perfect crystal's volume, in the DFT code (4 atoms): 4 s on 8 vCPUs (AMD EPYC).", "PBEsol single points on r²SCAN's structures, in the DFT code, 4 runs (240 atoms): 221 to 331 s each on 16 vCPUs (Intel Xeon 6975P-C)."]}